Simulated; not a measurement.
{"series": "Ordered monolayers: R = dodecyl; bare Co(0001); 5.44 molecules per nm²", "what_changes": "the head", "about": "These values are gathered from the members' own records, and the series may have further members that aren't given here. A pair of members is compared in the methods that have both. The methods disagree on it if two put it in opposite orders, each by more than any stated margin, and it's otherwise too close to tell if one is within that margin. Signs are counted likewise. A percentage is null where the mean size is within the margin. Agreement between methods doesn't show that they're right.", "quantities": [{"quantity": "the energy of the equation, per molecule, in eV", "methods_and_checks": ["Plane-wave PAW DFT in VASP 6.6.1, at 0 K with no vibrations. rev-vdW-DF2 relaxed the structures, and r²SCAN+rVV10, optB88-vdW and BEEF-vdW are single points on those. These calculations missed our marks against measured monolayers, as their changes of work function are off by 69 to 87%, mostly too negative, and their energies are unchecked. A second, harder search of 55 random layers found a packing over 0.1 eV lower for 3 of them, by up to 0.3 eV (16%). It moved their changes of work function, which depend strongly on the packing, by about 0.14 eV (12%) on average, and by up to 1.6 eV."], "members": [{"member": "R–COOH → RCOO* + ½ H₂", "rev-vdW-DF2": -1.94, "r²SCAN+rVV10": -2.05, "optB88-vdW": -2.47, "BEEF-vdW": -1.33}, {"member": "R–C≡CH → RCC* + ½ H₂", "rev-vdW-DF2": -2.88, "r²SCAN+rVV10": -2.84, "optB88-vdW": -3.11, "BEEF-vdW": -1.87}, {"member": "R–NH₂ → RNH₂*", "rev-vdW-DF2": -1.63, "r²SCAN+rVV10": -1.68, "optB88-vdW": -2.06, "BEEF-vdW": -1.04}, {"member": "R–OH → RO* + ½ H₂", "rev-vdW-DF2": -1.59, "r²SCAN+rVV10": -1.75, "optB88-vdW": -2.05, "BEEF-vdW": -1.01}, {"member": "R–SH → RS* + ½ H₂", "rev-vdW-DF2": -2.67, "r²SCAN+rVV10": -2.72, "optB88-vdW": -3.03, "BEEF-vdW": -1.95}], "agreement": {"margin": 0.1, "all methods": {"on_each_member's_sign": {"agree": 5, "disagree": 0}, "on_each_pair's_order": {"agree": 8, "disagree": 0, "too_close_to_tell": 2}}, "r²SCAN+rVV10 against rev-vdW-DF2": {"on_each_member's_sign": {"agree": 5, "disagree": 0}, "on_each_pair's_order": {"agree": 9, "disagree": 0, "too_close_to_tell": 1}, "mean_difference": -0.066, "mean_absolute_difference_as_percent_of_the_mean_size": 3.8, "mean_absolute_difference_in_changes_between_members_as_percent_of_their_mean_size": 12.7}, "optB88-vdW against rev-vdW-DF2": {"on_each_member's_sign": {"agree": 5, "disagree": 0}, "on_each_pair's_order": {"agree": 8, "disagree": 0, "too_close_to_tell": 2}, "mean_difference": -0.402, "mean_absolute_difference_as_percent_of_the_mean_size": 18.8, "mean_absolute_difference_in_changes_between_members_as_percent_of_their_mean_size": 19.3}, "BEEF-vdW against rev-vdW-DF2": {"on_each_member's_sign": {"agree": 5, "disagree": 0}, "on_each_pair's_order": {"agree": 8, "disagree": 0, "too_close_to_tell": 2}, "mean_difference": 0.702, "mean_absolute_difference_as_percent_of_the_mean_size": 32.8, "mean_absolute_difference_in_changes_between_members_as_percent_of_their_mean_size": 27.3}}}, {"quantity": "the change of work function, in eV", "methods_and_checks": ["Plane-wave PAW DFT in VASP 6.6.1, at 0 K with no vibrations. rev-vdW-DF2 relaxed the structures, and r²SCAN+rVV10, optB88-vdW and BEEF-vdW are single points on those. These calculations missed our marks against measured monolayers, as their changes of work function are off by 69 to 87%, mostly too negative, and their energies are unchecked. A second, harder search of 55 random layers found a packing over 0.1 eV lower for 3 of them, by up to 0.3 eV (16%). It moved their changes of work function, which depend strongly on the packing, by about 0.14 eV (12%) on average, and by up to 1.6 eV."], "members": [{"member": "R–COOH → RCOO* + ½ H₂", "rev-vdW-DF2": -1.62, "r²SCAN+rVV10": -1.63, "optB88-vdW": -1.55, "BEEF-vdW": -1.4}, {"member": "R–C≡CH → RCC* + ½ H₂", "rev-vdW-DF2": -1.46, "r²SCAN+rVV10": -1.49, "optB88-vdW": -1.41, "BEEF-vdW": -1.22}, {"member": "R–NH₂ → RNH₂*", "rev-vdW-DF2": -3.24, "r²SCAN+rVV10": -3.31, "optB88-vdW": -3.23, "BEEF-vdW": -3.15}, {"member": "R–OH → RO* + ½ H₂", "rev-vdW-DF2": -2.11, "r²SCAN+rVV10": -2.16, "optB88-vdW": -2.05, "BEEF-vdW": -1.93}, {"member": "R–SH → RS* + ½ H₂", "rev-vdW-DF2": -1.77, "r²SCAN+rVV10": -1.8, "optB88-vdW": -1.72, "BEEF-vdW": -1.56}], "agreement": {"margin": 0.3, "all methods": {"on_each_member's_sign": {"agree": 5, "disagree": 0}, "on_each_pair's_order": {"agree": 8, "disagree": 0, "too_close_to_tell": 2}}, "r²SCAN+rVV10 against rev-vdW-DF2": {"on_each_member's_sign": {"agree": 5, "disagree": 0}, "on_each_pair's_order": {"agree": 8, "disagree": 0, "too_close_to_tell": 2}, "mean_difference": -0.038, "mean_absolute_difference_as_percent_of_the_mean_size": 1.9, "mean_absolute_difference_in_changes_between_members_as_percent_of_their_mean_size": 3.5}, "optB88-vdW against rev-vdW-DF2": {"on_each_member's_sign": {"agree": 5, "disagree": 0}, "on_each_pair's_order": {"agree": 8, "disagree": 0, "too_close_to_tell": 2}, "mean_difference": 0.048, "mean_absolute_difference_as_percent_of_the_mean_size": 2.4, "mean_absolute_difference_in_changes_between_members_as_percent_of_their_mean_size": 3.2}, "BEEF-vdW against rev-vdW-DF2": {"on_each_member's_sign": {"agree": 5, "disagree": 0}, "on_each_pair's_order": {"agree": 8, "disagree": 0, "too_close_to_tell": 2}, "mean_difference": 0.188, "mean_absolute_difference_as_percent_of_the_mean_size": 9.2, "mean_absolute_difference_in_changes_between_members_as_percent_of_their_mean_size": 8.4}}}]}